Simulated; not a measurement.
{"material": "Fm-3m MnS(100) on Pnma Sb₂Se₃(101)", "family": "junctions of semiconductors and insulators", "design": {"substrate": "Sb2Se3", "film": "MnS", "fit": 1}, "method": "One abrupt interface between two stoichiometric slabs in vacuum, at 0 K, with the film strained to the substrate. Indices are on the axes of each space group's standard setting. Each crystal was relaxed beforehand in r²SCAN+rVV10 in VASP. The learned potential PET-MAD ranked its faces and endings, and with D3 chose the arrangement, and but for magnetic metals and some other magnets set the film's thinning and inner displacements and each slab's far face, which DFT holds as they are. r²SCAN+rVV10 in our DFT code (PAW, 480 eV, dipole correction) relaxed up to 6 Å on each side of the interface, and the same atoms of each slab alone, for up to three pairs of endings. The values are those of the pair with the highest work of separation less the cost of its two cuts, which is the potential's less what the bare slabs gain in DFT. Band edges are those of the unstrained bulk crystals in HSE06, plus any spin–orbit shift from r²SCAN in VASP, lined up by the atoms' potentials in each slab's middle, and followed to the interface along any field there.", "check_against_measurements": {"summary": "The valence offsets were compared with published measurements on 103 pairs, whatever face was measured, and the conduction offsets on 40, many of them derived from measured gaps. They were 0.91 and 0.93 eV off (root mean square). Half of the valence offsets were within 0.38 eV, but 19 missed by over 1 eV, and the worst by 3.9 eV. Sorted afterwards, those with a face that is said to be made neutral by a partly filled plane, or with a warning of a field, did no better than predicting no change, and those with a gap of over 6 eV were about 1.2 eV off. The work and the dipole are unchecked. About a fifth of the library was added after this comparison: most of its magnets, ordered alloys and semimetals, every crystal of over 24 atoms, and those with Pr, Nd or a noble gas.", "properties": {"valence offset": {"bar": "missed, with a mean error in a change of 0.92 eV, against a bar of 0.35 and 1.76 for predicting no change", "least_change_taken_as_resolved": "0.95 eV"}, "conduction offset": {"bar": "missed, with a mean error in a change of 0.70 eV, against a bar of 0.35 and 1.42 for predicting no change", "least_change_taken_as_resolved": "0.95 eV"}}}, "known_limit": "Our DFT code often warns that a k-mesh, which is shifted off Γ, lacks the crystal's symmetry. For 107 bulk crystals with that warning, the HSE06 gaps were within 0.1 eV of VASP's. Its effect on the slabs is untested.", "warnings": ["HSE06 can miss a magnet's gap by over 1 eV. It makes those of iron(III)'s and chromium(III)'s oxides too wide, and those of manganese(II)'s compounds too narrow.", "Nothing tests how far the two crystals would react in time, or whether this interface could be grown. Other faces, endings or oxygen contents can give very different values."], "caution": "Some of these results are doubtful; see the notes after them.", "substrate": {"formula": "Sb2Se3", "space_group": "Pnma", "lattice_lengths_A": [11.993, 3.991, 11.636], "face": "(101)", "cells_in_the_ending": 1, "outer_planes_before_relaxing": "Se, Se at 1.4 Å, Sb at 1.8 Å, SbSe at 2.2 Å", "on_the_relaxed_bare_face": "each element's outermost atom lies at a depth of 0.0 Å for Se and 1.7 Å for Sb", "hse06_gap_eV": 1.34, "r2scan_rvv10_gap_without_spin_orbit_coupling_eV": 1.12, "spin_orbit_coupling_included": true, "bare_ionisation_energy_eV": 5.88, "bare_electron_affinity_eV": 4.54}, "film": {"formula": "MnS", "space_group": "Fm-3m", "lattice_lengths_A": [5.145, 5.145, 5.145], "face": "(100)", "cells_in_the_ending": 1, "outer_planes_before_relaxing": "Mn₂S₂, Mn₂S₂ at 2.6 Å", "on_the_relaxed_bare_face": "each element's outermost atom lies at a depth of 0.0 Å for S and 0.2 Å for Mn", "space_group_note": "The group is that without the spins. The cell was relaxed in a magnetic order of lower symmetry.", "note": "The lattice lengths are the unstrained crystal's, and the bare levels the strained film's.", "hse06_gap_eV": 2.82, "r2scan_rvv10_gap_without_spin_orbit_coupling_eV": 1.64, "spin_orbit_coupling_included": false, "bare_ionisation_energy_eV": 5.34, "bare_electron_affinity_eV": 2.52}, "fit": "5 cells of MnS(100) on 2 of Sb₂Se₃(101), with [01-3] along [010], in 133.4 Å² and 260 atoms; the film is strained by +2.6% and −1.8% in the plane and +0.0% along its normal", "values": {"valence_offset_eV": 0.82, "conduction_offset_eV": 2.3, "work_of_separation_J_per_m2": 0.31, "shortest_distance_across_A": 2.79, "interface_dipole_eV": 0.27, "alignment": "staggered (type II), with the lower conduction edge in Sb₂Se₃ and the higher valence edge in MnS"}, "standard_errors": {"valence_offset_eV": 0.2, "conduction_offset_eV": 0.2, "interface_dipole_eV": 0.2}, "definitions": {"valence_offset_eV": "The film's valence edge less the substrate's.", "conduction_offset_eV": "The film's conduction edge less the substrate's.", "work_of_separation_J_per_m2": "The energy to part the interface into two relaxed slabs, with the film still strained.", "shortest_distance_across_A": "The shortest distance between an atom of the substrate and one of the film.", "interface_dipole_eV": "How far joining raises the film's levels against the substrate's, from where a common vacuum level puts them.", "standard_errors": "Rough allowances for tied endings, a field in a slab, charge in r²SCAN's bands or a semimetal's gap on the k-mesh. They aren't statistical, and leave out the method's own error."}, "search": ["the learned potential PET-MAD, with D3's dispersion, relaxed 32 placings, and has a work of separation of 0.28 J/m² for this one", "Sb₂Se₃ ends, before relaxing and in one cell of its face, in Se, Se at 1.4 Å, Sb at 1.8 Å, SbSe at 2.2 Å", "MnS ends, before relaxing and in one cell of its face, in Mn₂S₂, Mn₂S₂ at 2.6 Å", "the potential has no spin, and was given Mg in place of Mn"], "other_endings": [], "bonding": "shortest distance across 2.79 Å (Mn–Se, the film's atom first); contacts within 1.17 times their covalent radii and 0.7 Å of both atoms' shortest: Mn–Se 1.5 per nm² at 2.79–2.81 Å", "magnetism": ["bulk MnS is antiferromagnetic, with 4.3 µB on Mn, which came lowest from 3 collinear starts in VASP's r²SCAN before it was relaxed, by 76 meV for each magnetic atom; longer and non-collinear orders weren't tried, and the real crystal's may differ", "in our DFT code's spheres, which differ from VASP's, its magnetic atoms nearest the interface have 4.2 to 4.3 µB on Mn, against 4.3 µB on Mn at the bare face; inside the slab they have 4.3 µB on Mn", "MnS's cells are counted as magnetic ones, and its slab's moments needn't cancel", "with spins started as in the bulk, the joined cell has 0.0 µB, and its parts 0.0"], "moments_of_the_structures_atoms_bohr_magnetons": [0.0, 0.0, -0.0, 0.0, -0.0, -0.0, 0.0, -0.0, -0.0, 0.0, 0.0, -0.0, -0.0, 0.0, -0.0, 0.0, -0.0, -0.0, 0.0, -0.0, -0.0, -0.0, 0.0, 0.0, -0.0, -0.0, -0.0, 0.0, -0.0, -0.0, 0.0, -0.0, -0.0, 0.0, 0.0, -0.0, 0.0, 0.0, 0.0, -0.0, -0.0, -0.0, -0.0, -0.0, 0.0, -0.0, -0.0, 0.0, -0.0, -0.0, -0.0, 0.0, -0.0, -0.0, 0.0, 0.0, -0.0, -0.01, 0.0, 0.0, 0.0, -0.0, -0.0, 0.0, -0.0, -0.0, -0.0, -0.0, -0.0, -0.0, -0.0, 0.0, 0.0, 0.0, -0.0, -0.0, -0.0, -0.0, -0.0, -0.0, -0.0, 0.0, 0.0, 0.0, -0.0, 0.0, -0.0, -0.0, 0.0, 0.0, -0.0, -0.0, -0.0, -0.0, -0.0, 0.0, 0.0, -0.0, -0.0, -0.0, -0.0, -0.0, -0.0, -0.0, 0.0, -0.0, 0.0, 0.0, -0.0, -0.0, 0.0, -0.0, 0.0, -0.0, -0.0, -0.0, 0.0, 0.0, 0.0, 0.0, 4.29, 0.03, -4.29, -0.03, 4.29, -0.01, -4.29, 0.01, 4.27, 0.0, -4.27, -0.0, 4.27, -0.0, -4.27, 0.0, 4.27, -0.0, -4.26, 0.0, 4.24, 0.01, -4.27, -0.0, 4.29, -0.02, -4.28, 0.02, 4.29, 0.03, -4.29, -0.03, 4.29, -0.01, -4.29, 0.01, 4.27, 0.0, -4.27, -0.0, 4.27, -0.0, -4.27, 0.0, 4.27, -0.0, -4.27, 0.0, 4.27, 0.0, -4.26, -0.0, 4.28, -0.02, -4.29, 0.02, 4.29, 0.03, -4.29, -0.03, 4.29, -0.01, -4.29, 0.01, 4.27, 0.0, -4.27, -0.0, 4.27, -0.0, -4.27, 0.0, 4.27, -0.0, -4.27, 0.0, 4.27, 0.01, -4.27, -0.01, 4.25, -0.02, -4.26, 0.02, 4.29, 0.03, -4.29, -0.03, 4.29, -0.01, -4.29, 0.01, 4.27, 0.0, -4.27, -0.0, 4.27, -0.0, -4.27, 0.0, 4.27, 0.0, -4.27, 0.0, 4.27, 0.01, -4.28, -0.01, 4.23, -0.02, -4.22, 0.02, 4.29, 0.03, -4.29, -0.03, 4.29, -0.01, -4.29, 0.01, 4.27, 0.0, -4.27, -0.0, 4.27, -0.0, -4.27, 0.0, 4.27, -0.0, -4.27, 0.0, 4.28, 0.01, -4.26, -0.01, 4.24, -0.02, -4.24, 0.02], "structure": {"cell_A": [[7.983, 0.0, 0.0], [0.0, 16.71, 0.0], [0.0, 0.0, 57.6]], "symbols": "Se Se Sb Se Sb Sb Se Sb Se Se Se Se Sb Se Sb Sb Se Sb Se Se Se Se Sb Se Sb Sb Se Sb Se Se Se Se Sb Se Sb Sb Se Sb Se Se Se Se Sb Se Sb Sb Se Sb Se Se Se Se Sb Se Sb Sb Se Sb Se Se Se Se Sb Se Sb Sb Se Sb Se Se Se Se Sb Se Sb Sb Se Sb Se Se Se Se Sb Se Sb Sb Se Sb Se Se Se Se Sb Se Sb Sb Se Sb Se Se Se Se Sb Se Sb Sb Se Sb Se Se Se Se Sb Se Sb Sb Se Sb Se Se Mn S Mn S Mn S Mn S Mn S Mn S Mn S Mn S Mn S Mn S Mn S Mn S Mn S Mn S Mn S Mn S Mn S Mn S Mn S Mn S Mn S Mn S Mn S Mn S Mn S Mn S Mn S Mn S Mn S Mn S Mn S Mn S Mn S Mn S Mn S Mn S Mn S Mn S Mn S Mn S Mn S Mn S Mn S Mn S Mn S Mn S Mn S Mn S Mn S Mn S Mn S Mn S Mn S Mn S Mn S Mn S Mn S Mn S Mn S Mn S Mn S Mn S Mn S Mn S Mn S Mn S Mn S Mn S Mn S Mn S", "substrate_atoms": 120, "positions_from_the_learned_potential_A": [[3.0, 14.91, 7.11], [1.0, 11.79, 8.37], [1.0, 14.41, 8.77], [0.99, 8.28, 8.81], [2.98, 6.59, 9.27], [2.99, 11.04, 10.2], [1.0, 4.12, 10.23], [2.99, 2.0, 10.85], [3.0, 13.41, 11.21], [1.0, 0.18, 11.57], [2.99, 6.96, 11.87], [1.0, 10.4, 12.38], [0.99, 5.1, 12.61], [2.99, 2.97, 13.24], [1.0, 12.84, 13.26], [1.0, 0.63, 14.22], [2.99, 15.55, 14.39], [2.99, 9.5, 14.72], [2.99, 12.14, 15.1], [2.99, 6.31, 15.3], [1.0, 9.39, 16.52], [1.0, 3.56, 16.71], [1.0, 6.2, 17.09], [1.0, 0.15, 17.43], [2.99, 15.07, 17.59], [2.99, 2.85, 18.55], [1.0, 12.73, 18.57], [2.99, 10.6, 19.18], [2.99, 5.29, 19.46], [1.0, 8.78, 19.94], [2.99, 15.53, 20.22], [1.0, 2.3, 20.7], [1.0, 13.71, 20.98], [2.99, 11.58, 21.59], [1.0, 4.74, 21.61], [1.0, 9.23, 22.57], [2.99, 7.45, 22.74], [2.99, 1.4, 23.07], [2.99, 4.04, 23.45], [2.99, 14.92, 23.65], [1.0, 1.29, 24.87], [1.0, 12.16, 25.06], [1.0, 14.81, 25.44], [1.0, 8.76, 25.78], [2.99, 6.97, 25.94], [2.99, 11.46, 26.9], [1.07, 4.5, 27.04], [3.06, 2.44, 27.65], [3.0, 13.88, 27.86], [1.1, 0.55, 28.39], [3.06, 7.27, 28.62], [0.99, 10.85, 28.89], [1.07, 5.51, 29.45], [3.09, 3.38, 30.06], [1.01, 13.03, 30.35], [1.16, 0.85, 30.99], [3.13, 15.8, 31.34], [2.93, 9.6, 30.89], [2.83, 11.99, 32.0], [0.89, 8.21, 32.06], [6.99, 14.91, 7.11], [4.99, 11.79, 8.37], [4.99, 14.41, 8.77], [4.98, 8.28, 8.81], [6.97, 6.59, 9.27], [6.99, 11.04, 10.2], [4.99, 4.12, 10.23], [6.98, 2.0, 10.85], [6.99, 13.41, 11.21], [4.99, 0.18, 11.57], [6.98, 6.96, 11.87], [4.99, 10.4, 12.38], [4.98, 5.1, 12.61], [6.99, 2.97, 13.24], [4.99, 12.84, 13.26], [4.99, 0.63, 14.22], [6.99, 15.55, 14.39], [6.99, 9.5, 14.72], [6.99, 12.14, 15.1], [6.99, 6.31, 15.3], [4.99, 9.39, 16.52], [4.99, 3.56, 16.71], [4.99, 6.2, 17.09], [4.99, 0.15, 17.43], [6.99, 15.07, 17.59], [6.99, 2.85, 18.55], [4.99, 12.73, 18.57], [6.99, 10.6, 19.18], [6.99, 5.29, 19.46], [4.99, 8.78, 19.94], [6.99, 15.53, 20.22], [4.99, 2.3, 20.7], [4.99, 13.71, 20.98], [6.99, 11.58, 21.59], [4.99, 4.74, 21.61], [4.99, 9.23, 22.57], [6.99, 7.45, 22.74], [6.99, 1.4, 23.07], [6.99, 4.04, 23.45], [6.99, 14.92, 23.65], [4.99, 1.29, 24.87], [4.99, 12.16, 25.06], [4.99, 14.81, 25.44], [4.99, 8.76, 25.78], [6.99, 6.97, 25.94], [6.99, 11.46, 26.9], [5.07, 4.51, 27.03], [7.07, 2.43, 27.66], [6.95, 13.86, 27.97], [5.08, 0.55, 28.41], [7.05, 7.28, 28.63], [4.94, 10.85, 28.9], [5.06, 5.44, 29.45], [7.07, 3.38, 30.07], [5.06, 13.25, 29.85], [5.11, 0.84, 31.01], [7.15, 15.88, 31.41], [6.96, 9.59, 30.85], [6.92, 12.19, 31.82], [4.98, 8.66, 32.3], [0.53, 8.05, 50.3], [2.93, 8.87, 50.49], [3.73, 6.38, 50.3], [7.72, 10.55, 50.49], [2.93, 8.88, 47.87], [3.73, 6.37, 47.79], [7.72, 10.55, 47.87], [0.54, 8.04, 47.79], [3.73, 6.37, 45.22], [7.72, 10.55, 45.22], [0.54, 8.04, 45.22], [2.93, 8.88, 45.22], [7.74, 10.54, 42.65], [0.55, 8.03, 42.65], [2.95, 8.87, 42.65], [3.74, 6.36, 42.65], [0.56, 8.03, 40.08], [2.96, 8.86, 40.08], [3.76, 6.36, 40.08], [7.75, 10.53, 40.08], [2.96, 8.88, 37.46], [3.76, 6.34, 37.53], [7.75, 10.53, 37.43], [0.57, 8.02, 37.5], [5.35, 9.7, 34.93], [7.75, 10.54, 34.88], [0.57, 8.05, 34.88], [2.96, 8.85, 34.95], [2.13, 11.39, 50.3], [4.53, 12.22, 50.49], [5.32, 9.72, 50.3], [1.33, 13.89, 50.49], [4.53, 12.22, 47.87], [5.33, 9.71, 47.79], [1.34, 13.89, 47.87], [2.13, 11.38, 47.79], [5.33, 9.71, 45.22], [1.34, 13.89, 45.22], [2.13, 11.38, 45.22], [4.53, 12.22, 45.22], [1.35, 13.88, 42.65], [2.15, 11.38, 42.65], [4.54, 12.21, 42.65], [5.34, 9.71, 42.65], [2.16, 11.37, 40.08], [4.56, 12.2, 40.08], [5.35, 9.7, 40.08], [1.36, 13.88, 40.08], [4.56, 12.2, 37.44], [5.36, 9.69, 37.51], [1.35, 13.87, 37.42], [2.16, 11.39, 37.49], [6.95, 13.03, 34.92], [1.34, 13.92, 34.81], [2.16, 11.39, 34.91], [4.56, 12.22, 34.89], [3.73, 14.73, 50.3], [6.13, 15.56, 50.49], [6.92, 13.06, 50.3], [2.93, 0.52, 50.49], [6.12, 15.56, 47.87], [6.92, 13.05, 47.79], [2.93, 0.52, 47.87], [3.73, 14.72, 47.79], [6.92, 13.05, 45.22], [2.93, 0.52, 45.22], [3.73, 14.73, 45.22], [6.12, 15.56, 45.22], [2.95, 0.51, 42.65], [3.74, 14.72, 42.65], [6.14, 15.55, 42.65], [6.94, 13.05, 42.65], [3.76, 14.71, 40.08], [6.15, 15.55, 40.08], [6.95, 13.04, 40.08], [2.96, 0.51, 40.08], [6.14, 15.53, 37.43], [6.95, 13.05, 37.5], [2.95, 0.51, 37.43], [3.73, 14.72, 37.5], [0.52, 16.38, 34.97], [2.94, 0.55, 34.83], [3.73, 14.73, 34.97], [6.1, 15.56, 34.86], [5.32, 1.36, 50.3], [7.72, 2.19, 50.49], [0.53, 16.4, 50.3], [4.53, 3.86, 50.49], [7.72, 2.19, 47.87], [0.54, 16.39, 47.79], [4.53, 3.86, 47.87], [5.33, 1.36, 47.79], [0.54, 16.4, 45.22], [4.53, 3.86, 45.22], [5.33, 1.36, 45.22], [7.72, 2.19, 45.22], [4.54, 3.86, 42.65], [5.34, 1.35, 42.65], [7.74, 2.19, 42.65], [0.55, 16.39, 42.65], [5.35, 1.34, 40.08], [7.75, 2.18, 40.08], [0.56, 16.38, 40.08], [4.56, 3.85, 40.08], [7.75, 2.17, 37.43], [0.55, 16.39, 37.5], [4.55, 3.85, 37.43], [5.35, 1.35, 37.51], [2.16, 3.04, 35.0], [4.57, 3.84, 34.79], [5.34, 1.36, 35.02], [7.74, 2.17, 34.76], [6.92, 4.7, 50.3], [1.34, 5.53, 50.49], [2.13, 3.03, 50.3], [6.12, 7.21, 50.49], [1.34, 5.54, 47.87], [2.13, 3.03, 47.79], [6.13, 7.21, 47.87], [6.92, 4.7, 47.79], [2.13, 3.03, 45.22], [6.12, 7.21, 45.22], [6.92, 4.7, 45.22], [1.34, 5.54, 45.22], [6.14, 7.2, 42.65], [6.94, 4.69, 42.65], [1.35, 5.53, 42.65], [2.15, 3.02, 42.65], [6.95, 4.69, 40.08], [1.36, 5.52, 40.08], [2.16, 3.01, 40.08], [6.15, 7.19, 40.08], [1.36, 5.54, 37.42], [2.16, 3.01, 37.51], [6.17, 7.2, 37.45], [6.96, 4.65, 37.51], [3.76, 6.36, 35.02], [6.18, 7.12, 34.92], [6.96, 4.68, 35.0], [1.39, 5.49, 34.81]], "relaxed_positions_A": [[3.0, 14.91, 7.11], [1.0, 11.79, 8.37], [1.0, 14.41, 8.77], [0.99, 8.28, 8.81], [2.98, 6.59, 9.27], [2.99, 11.04, 10.2], [1.0, 4.12, 10.23], [2.99, 2.0, 10.85], [3.0, 13.41, 11.21], [1.0, 0.18, 11.57], [2.99, 6.96, 11.87], [1.0, 10.4, 12.38], [0.99, 5.1, 12.61], [2.99, 2.97, 13.24], [1.0, 12.84, 13.26], [1.0, 0.63, 14.22], [2.99, 15.55, 14.39], [2.99, 9.5, 14.72], [2.99, 12.14, 15.1], [2.99, 6.31, 15.3], [1.0, 9.39, 16.52], [1.0, 3.56, 16.71], [1.0, 6.2, 17.09], [1.0, 0.15, 17.43], [2.99, 15.07, 17.59], [2.99, 2.85, 18.55], [1.0, 12.73, 18.57], [2.99, 10.6, 19.18], [2.99, 5.29, 19.46], [1.0, 8.78, 19.94], [2.99, 15.53, 20.22], [1.0, 2.3, 20.7], [1.0, 13.71, 20.98], [2.99, 11.58, 21.59], [1.0, 4.74, 21.61], [1.0, 9.23, 22.57], [2.99, 7.45, 22.74], [2.99, 1.4, 23.07], [2.99, 4.04, 23.45], [2.99, 14.92, 23.65], [1.0, 1.29, 24.87], [1.0, 12.16, 25.06], [1.0, 14.81, 25.44], [1.0, 8.76, 25.78], [2.99, 6.97, 25.94], [2.99, 11.46, 26.9], [1.06, 4.51, 27.04], [3.06, 2.43, 27.66], [2.99, 13.87, 27.85], [1.09, 0.56, 28.43], [3.06, 7.3, 28.6], [0.99, 10.84, 28.88], [1.07, 5.53, 29.44], [3.08, 3.4, 30.06], [1.02, 13.01, 30.33], [1.15, 0.84, 31.04], [3.12, 15.79, 31.34], [2.94, 9.59, 30.93], [2.84, 11.99, 32.02], [0.89, 8.23, 32.13], [6.99, 14.91, 7.11], [4.99, 11.79, 8.37], [4.99, 14.41, 8.77], [4.98, 8.28, 8.81], [6.97, 6.59, 9.27], [6.99, 11.04, 10.2], [4.99, 4.12, 10.23], [6.98, 2.0, 10.85], [6.99, 13.41, 11.21], [4.99, 0.18, 11.57], [6.98, 6.96, 11.87], [4.99, 10.4, 12.38], [4.98, 5.1, 12.61], [6.99, 2.97, 13.24], [4.99, 12.84, 13.26], [4.99, 0.63, 14.22], [6.99, 15.55, 14.39], [6.99, 9.5, 14.72], [6.99, 12.14, 15.1], [6.99, 6.31, 15.3], [4.99, 9.39, 16.52], [4.99, 3.56, 16.71], [4.99, 6.2, 17.09], [4.99, 0.15, 17.43], [6.99, 15.07, 17.59], [6.99, 2.85, 18.55], [4.99, 12.73, 18.57], [6.99, 10.6, 19.18], [6.99, 5.29, 19.46], [4.99, 8.78, 19.94], [6.99, 15.53, 20.22], [4.99, 2.3, 20.7], [4.99, 13.71, 20.98], [6.99, 11.58, 21.59], [4.99, 4.74, 21.61], [4.99, 9.23, 22.57], [6.99, 7.45, 22.74], [6.99, 1.4, 23.07], [6.99, 4.04, 23.45], [6.99, 14.92, 23.65], [4.99, 1.29, 24.87], [4.99, 12.16, 25.06], [4.99, 14.81, 25.44], [4.99, 8.76, 25.78], [6.99, 6.97, 25.94], [6.99, 11.46, 26.9], [5.07, 4.51, 27.04], [7.06, 2.41, 27.67], [6.96, 13.86, 27.96], [5.07, 0.55, 28.46], [7.04, 7.31, 28.61], [4.94, 10.83, 28.89], [5.06, 5.46, 29.44], [7.05, 3.39, 30.07], [5.06, 13.22, 29.87], [5.11, 0.83, 31.07], [7.14, 15.85, 31.39], [6.96, 9.58, 30.88], [6.92, 12.18, 31.83], [4.99, 8.65, 32.36], [0.52, 8.05, 50.25], [2.92, 8.87, 50.44], [3.71, 6.38, 50.25], [7.7, 10.55, 50.44], [2.92, 8.88, 47.82], [3.72, 6.37, 47.74], [7.71, 10.55, 47.82], [0.52, 8.04, 47.74], [3.71, 6.37, 45.17], [7.7, 10.55, 45.17], [0.52, 8.04, 45.17], [2.92, 8.88, 45.17], [7.72, 10.54, 42.6], [0.53, 8.03, 42.6], [2.93, 8.87, 42.6], [3.73, 6.36, 42.6], [0.55, 8.03, 40.03], [2.94, 8.86, 40.03], [3.74, 6.36, 40.03], [7.73, 10.53, 40.03], [2.94, 8.89, 37.45], [3.75, 6.33, 37.5], [7.73, 10.53, 37.41], [0.55, 8.02, 37.47], [5.38, 9.69, 34.94], [7.77, 10.55, 34.87], [0.6, 8.03, 34.9], [2.97, 8.85, 34.96], [2.12, 11.39, 50.25], [4.51, 12.22, 50.44], [5.31, 9.72, 50.25], [1.32, 13.89, 50.44], [4.51, 12.22, 47.82], [5.31, 9.71, 47.74], [1.32, 13.89, 47.82], [2.12, 11.38, 47.74], [5.31, 9.71, 45.17], [1.32, 13.89, 45.17], [2.12, 11.38, 45.17], [4.51, 12.22, 45.17], [1.33, 13.88, 42.6], [2.13, 11.38, 42.6], [4.53, 12.21, 42.6], [5.32, 9.71, 42.6], [2.14, 11.37, 40.03], [4.54, 12.2, 40.03], [5.34, 9.7, 40.03], [1.35, 13.88, 40.03], [4.54, 12.2, 37.42], [5.35, 9.7, 37.47], [1.32, 13.88, 37.39], [2.14, 11.4, 37.46], [6.98, 13.01, 34.96], [1.35, 13.94, 34.79], [2.2, 11.36, 34.94], [4.58, 12.22, 34.89], [3.71, 14.73, 50.25], [6.11, 15.56, 50.44], [6.9, 13.06, 50.25], [2.91, 0.52, 50.44], [6.11, 15.56, 47.82], [6.91, 13.05, 47.74], [2.92, 0.52, 47.82], [3.71, 14.72, 47.74], [6.91, 13.05, 45.17], [2.92, 0.52, 45.17], [3.71, 14.73, 45.17], [6.11, 15.56, 45.17], [2.93, 0.51, 42.6], [3.73, 14.72, 42.6], [6.12, 15.55, 42.6], [6.92, 13.05, 42.6], [3.74, 14.71, 40.03], [6.14, 15.55, 40.03], [6.93, 13.04, 40.03], [2.94, 0.51, 40.03], [6.1, 15.54, 37.4], [6.93, 13.06, 37.47], [2.92, 0.53, 37.4], [3.71, 14.73, 37.48], [0.56, 16.37, 35.0], [2.95, 0.56, 34.82], [3.76, 14.71, 35.0], [6.11, 15.56, 34.85], [5.31, 1.36, 50.25], [7.71, 2.19, 50.44], [0.52, 16.4, 50.25], [4.51, 3.86, 50.44], [7.71, 2.19, 47.82], [0.52, 16.39, 47.74], [4.51, 3.86, 47.82], [5.31, 1.36, 47.74], [0.52, 16.4, 45.17], [4.51, 3.86, 45.17], [5.31, 1.36, 45.17], [7.7, 2.19, 45.17], [4.53, 3.86, 42.6], [5.32, 1.35, 42.6], [7.72, 2.19, 42.6], [0.53, 16.39, 42.6], [5.34, 1.34, 40.03], [7.73, 2.18, 40.03], [0.55, 16.38, 40.03], [4.54, 3.85, 40.03], [7.72, 2.18, 37.39], [0.53, 16.4, 37.47], [4.52, 3.87, 37.39], [5.33, 1.36, 37.49], [2.19, 3.01, 35.02], [4.58, 3.84, 34.78], [5.37, 1.33, 35.04], [7.75, 2.15, 34.75], [6.9, 4.7, 50.25], [1.32, 5.53, 50.44], [2.12, 3.03, 50.25], [6.11, 7.21, 50.44], [1.32, 5.54, 47.82], [2.12, 3.03, 47.74], [6.11, 7.21, 47.82], [6.91, 4.7, 47.74], [2.12, 3.03, 45.17], [6.11, 7.21, 45.17], [6.91, 4.7, 45.17], [1.32, 5.54, 45.17], [6.12, 7.2, 42.6], [6.92, 4.69, 42.6], [1.33, 5.53, 42.6], [2.13, 3.02, 42.6], [6.93, 4.69, 40.03], [1.35, 5.52, 40.03], [2.14, 3.01, 40.03], [6.14, 7.19, 40.03], [1.33, 5.55, 37.39], [2.14, 3.02, 37.48], [6.14, 7.21, 37.44], [6.94, 4.65, 37.49], [3.8, 6.33, 35.05], [6.19, 7.1, 34.92], [7.0, 4.66, 35.03], [1.4, 5.48, 34.8]], "largest_force_eV_per_A": 0.064}, "notes_on_the_results": {"warnings": ["In r²SCAN's narrower gaps the two crystals' bands overlap, so charge that passes between them may make the offsets too small.", "The joined cell has rearranged, moving an atom of Se in Sb₂Se₃ by 2.0 Å, and another search could end elsewhere."]}, "run_times": ["structure search with the learned potential PET-MAD and D3 (260 atoms): 491 s on 16 vCPUs (AMD EPYC).", "r²SCAN+rVV10 potentials and edges of a bulk crystal in our DFT code, 2 runs (4 to 20 atoms): 8 to 27 s each on 16 vCPUs (AMD EPYC).", "HSE06 band edges of a bulk crystal in our DFT code, 2 runs (4 to 20 atoms): 10 to 43 s each on 16 vCPUs (AMD EPYC, Intel Xeon).", "r²SCAN+rVV10 relaxation of a slab in our DFT code (260 atoms): 1,533 s on 60 vCPUs (Intel Xeon).", "r²SCAN+rVV10 single point of a slab in our DFT code (260 atoms): 723 s on 60 vCPUs (AMD EPYC).", "r²SCAN+rVV10 relaxation of a slab in our DFT code, 2 runs (120 to 140 atoms): 419 to 746 s each on 16 vCPUs (Intel Xeon).", "r²SCAN+rVV10 single point of a slab in our DFT code, 2 runs (120 to 140 atoms): 97 to 117 s each on 16 vCPUs (AMD EPYC)."]}